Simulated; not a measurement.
{"series": "Local modes of C_S–C_S(0) across hosts", "what_changes": "the host", "about": "These values are gathered from the members' own records, and the series may have further members that aren't given here. A pair of members is compared in the methods that have both. The methods disagree on it if two put it in opposite orders, each by more than any stated margin, and it's otherwise too close to tell if one is within that margin. Signs are counted likewise. A percentage is null where the mean size is within the margin. Agreement between methods doesn't show that they're right.", "quantities": [{"quantity": "the harmonic wavenumber of the highest local vibrational mode of the defect's light atoms and their neighbours, in cm⁻¹", "methods_and_checks": ["Plane-wave PAW DFT in VASP, by finite displacements, in cells of 64 to 224 sites. Each method relaxes the defect itself, on one fixed lattice. A mode counts as local only outside the host's phonon bands, so a defect with none may still vibrate faster than one whose mode lies in a gap between them. Another method's value is for the mode that is highest in r²SCAN, though it may not be that method's own highest. It's r²SCAN's value times their ratio, which may be from a smaller cell or fewer k-points. A small v is a vacancy. For modes of heavier atoms, r²SCAN passed a check against 45 measured lines in semiconductors, with none in an oxide. It found no mode for one. Its harmonic values of the rest were 2.0% off on average and 9% at worst, and its changes between defects in one host were 8% off, with the right sign in 269 of the 270 that were over 3%. HSE06 was about 2% off, and PBEsol and RPBE 3 to 4% too low."], "members": [{"member": "bulk 2H-MoS₂", "note": "In r²SCAN it lies 50% above the host's phonon bands. The light atom with the largest share is C (47%), which is nearest to C at 1.71 Å and Mo at 2.02 Å.", "r²SCAN": 712.0, "HSE06": 731.0, "PBEsol": 717.0, "RPBE": 690.0}, {"member": "bulk 2H-WS₂", "note": "In r²SCAN it lies 61% above the host's phonon bands. The light atom with the largest share is C (48%), which is nearest to C at 1.77 Å and W at 2.03 Å.", "r²SCAN": 725.0, "HSE06": 728.0, "PBEsol": 709.0, "RPBE": 706.0}], "agreement": {"margin": 10.0, "all methods": {"on_each_member's_sign": {"agree": 2, "disagree": 0}, "on_each_pair's_order": {"agree": 0, "disagree": 0, "too_close_to_tell": 1}}, "HSE06 against r²SCAN": {"on_each_member's_sign": {"agree": 2, "disagree": 0}, "on_each_pair's_order": {"agree": 0, "disagree": 0, "too_close_to_tell": 1}, "mean_difference": 11.0, "mean_absolute_difference_as_percent_of_the_mean_size": 1.5, "mean_absolute_difference_in_changes_between_members_as_percent_of_their_mean_size": 123.1}, "PBEsol against r²SCAN": {"on_each_member's_sign": {"agree": 2, "disagree": 0}, "on_each_pair's_order": {"agree": 0, "disagree": 0, "too_close_to_tell": 1}, "mean_difference": -5.5, "mean_absolute_difference_as_percent_of_the_mean_size": 1.5, "mean_absolute_difference_in_changes_between_members_as_percent_of_their_mean_size": 161.5}, "RPBE against r²SCAN": {"on_each_member's_sign": {"agree": 2, "disagree": 0}, "on_each_pair's_order": {"agree": 1, "disagree": 0}, "mean_difference": -20.5, "mean_absolute_difference_as_percent_of_the_mean_size": 2.9, "mean_absolute_difference_in_changes_between_members_as_percent_of_their_mean_size": 23.1}}}]}